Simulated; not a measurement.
{"formula": "Na4PbGe2Se6", "space_group": "C2", "property": "band gap", "method": {"name": "HSE06, without phonons or spin–orbit coupling, but for the values that name the coupling", "program": "dft", "known_error": "In our tests on 150 semiconductors to which it gave 1 to 4 eV, HSE06 missed the measured gap by 0.3 eV on average, and was up to about 1 eV too narrow in ionic ones."}, "notes": ["HSE06's band edges were sought on its k-mesh, at points where the ground state's bands lie at or near their edges, and where its own levels pointed to a narrower gap. So a place that symmetry doesn't fix is usually taken from those bands, and is only rough.", "The change that spin–orbit coupling makes to the gap is from HSE06 made self-consistent with it.", "In our tests on 16 gaps under 4 eV, HSE06 with the coupling was 0.2 eV narrower than measured on average, and it can be 1 eV narrower in an ionic crystal.", "Coordinates of k are in the reciprocal axes of the conventional cell."], "values": {"band_gap_eV": 2.18, "gap_type": "indirect, but nearly direct", "valence_top_at": "near k = (0.11, 0.2, 0.44)", "conduction_bottom_at": "zone-boundary point k = (0, 0, 0.5)", "least_direct_gap_eV": 2.2, "least_direct_gap_at": "zone-boundary point k = (0, 0, 0.5)", "band_gap_with_spin_orbit_eV": 2.05, "gap_type_with_spin_orbit": "indirect", "least_direct_gap_with_spin_orbit_eV": 2.08}, "structure": {"cell": {"a": 7.087, "b": 12.241, "c": 7.946, "beta": 107.24}, "sites": [["Na", "2a", 0, 0, 0], ["Na", "2a", 0, 0.3218, 0], ["Na", "2a", 0, 0.6523, 0], ["Na", "2b", 0, 0.4906, 0.5], ["Pb", "2b", 0, 0.1593, 0.5], ["Ge", "4c", 0.0517, 0.8251, 0.6593], ["Se", "4c", 0.234, 0.8268, 0.2469], ["Se", "4c", 0.2386, 0.6642, 0.7503], ["Se", "4c", 0.2457, 0.983, 0.7525]], "relaxed_in": "r²SCAN+rVV10", "starting_structure": "a guess, made by putting other elements into another crystal's structure, and relaxing or resizing it with learned potentials"}, "ground_state": {"method": "r²SCAN+rVV10", "program": "dft", "energy_above_hull_meV_per_atom": 0, "band_gap_eV": 1.78, "band_gap_with_spin_orbit_eV": 1.67, "magnetic_order": "none"}, "notes_on_the_results": {"notes": ["At their nearest, the two edges' k-points lie 0.14 Å⁻¹ apart."]}, "run_times": {"this_property": ["HSE06 single point with band energies, 2 runs (13 atoms): 22 s (30 k-points, bands at 6 k-points) and 54 s (18 k-points, bands at 3 k-points) on 16 vCPUs.", "HSE06+SOC single point with band energies (13 atoms, 18 k-points, bands at 3 k-points): 4.2 min on 32 vCPUs (Intel Xeon).", "Together these used 2.6 vCPU-hours."]}}